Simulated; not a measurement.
{"formula": "La3CoTe", "space_group": "Pnma", "property": "orbital make-up of the electronic states", "method": {"name": "r²SCAN+rVV10, with Löwdin's projections of the states", "program": "our DFT code", "known_error": "In our tests on 61 crystals, our DFT code and VASP agreed within 0.05 eV on a centre and 1 point on a share nine times in ten, but another choice of orbitals often changes a share by 10 to 60% of itself, and typically moves a centre by 0.1 eV, or by 0.3 for an early metal's d and 0.7 for a metal's p."}, "notes": ["Our DFT code projects the states on free atoms' orbitals, made orthogonal by Löwdin's method, and our own script averages over energy, so counts and shares are approximate.", "A shell's centre is the mean energy of the middle 80% of its filled states, over all its element's atoms, and its marks are the means around their 10% and 90% points. Its count includes its share of the bonds, so a formally empty shell has one too.", "Energies are from the Fermi level, and states are counted down to −12 eV, or −17 for La 5d, Te 5s and Te 5p. A shell may have gaps between its marks, so its centre is a mean and needn't be a level. Weight in a distant band can pull a mark far out, and the centre too.", "Densities of states are of both spins, and are converged to about 5%, except beside narrow peaks and in dips. Those at the Fermi level are averaged over about 0.1 eV, so beside a steep edge they take in its tail.", "The rest of the states lies in shells that aren't named, such as most elements' outer s, or in no orbital, as between the atoms. Most metals' empty p shells aren't projected on, so their neighbours' counts and shares take in part of that weight.", "The d shell of La is wide enough to take in part of the neighbours' states, so its weight in the filled states and at the Fermi level can be too high.", "The f shell of La is empty in the free atom, so its count is mixed in from other states, and its weight in the filled states and at the Fermi level depends much on the projection.", "These states are calculated without spin–orbit coupling, which would split Te 5p."], "structure": {"cell": {"a": 8.187, "b": 4.807, "c": 14.866}, "sites": [["La", "4c", 0.0479, 0.25, 0.0925], ["La", "4c", 0.15, 0.25, 0.5068], ["La", "4c", 0.2887, 0.25, 0.7929], ["Co", "4c", 0.1755, 0.25, 0.9329], ["Te", "4c", 0.4277, 0.25, 0.1824]], "relaxed_in": "r²SCAN+rVV10", "starting_structure": "a guess, made by putting other elements into another crystal's structure, and relaxing or resizing it with learned potentials"}, "values": {"filled_shells": {"La 5d": {"electrons_per_atom": 2.3, "centre_eV": -1.84, "lower_mark_eV": -4.8, "upper_mark_eV": -0.3}, "La 4f": {"electrons_per_atom": 0.2, "centre_eV": -1.61, "lower_mark_eV": -3.2, "upper_mark_eV": -0.3}, "Co 3d": {"electrons_per_atom": 7.8, "centre_eV": -1.87, "lower_mark_eV": -2.5, "upper_mark_eV": -1.3}, "Te 5s": {"electrons_per_atom": 1.6, "centre_eV": -12.23, "lower_mark_eV": -12.4, "upper_mark_eV": -12.1}, "Te 5p": {"electrons_per_atom": 4.4, "centre_eV": -4.08, "lower_mark_eV": -4.6, "upper_mark_eV": -3.0}}, "states_at_the_fermi_level_per_eV_per_atom": 0.41, "mean_states_per_eV_per_atom_in_ranges_from_the_fermi_level": {"−1.5 to 0 eV": 0.91, "−0.3 to 0 eV": 0.6, "0 to 0.3 eV": 0.56, "0 to 1.5 eV": 1.1}, "shares_at_the_fermi_level_percent": {"La 5d": 66, "Co 3d": 7, "La 4f": 7, "Te 5p": 3, "the rest": 16}, "states_at_the_fermi_level_per_eV_per_atom_of_its_element": {"La 5d": 0.46, "La 4f": 0.048, "Co 3d": 0.15, "Te 5s": 0.007, "Te 5p": 0.06}}, "ground_state": {"method": "r²SCAN+rVV10", "program": "our DFT code", "energy_above_hull_meV_per_atom": 0, "magnetic_order": "none"}, "notes_on_the_results": {"notes": ["Within 1.5 eV of the Fermi level the density of states, per eV and atom and averaged over about 0.1 eV, is highest (2.52) at −1.40 eV. It stays above half of that from −1.58 to −1.27 eV, which reaches beyond those 1.5 eV. Within 1.5 eV of the Fermi level it is lowest (0.40) at +0.10 eV."]}, "run_times": {"this_property": ["Our DFT code, r²SCAN+rVV10 single point with density of states (20 atoms, 120 k-points, 560-point k-mesh for the density of states): 3.3 min on 16 vCPUs (Intel Xeon)."]}}